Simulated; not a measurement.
{"series": "Single impacts of Ar at 50 eV on amorphous SiO₂, along the normal, aimed at point 2 of an evenly scattered sequence", "what_changes": "the surface's ending or coverage, and with it the atoms at the aim", "about": "These values are gathered from the members' own records, and the series may have further members that aren't given here. A pair of members is compared in the methods that have both. The methods disagree on it if two put it in opposite orders, each by more than any stated margin, and it's otherwise too close to tell if one is within that margin. Signs are counted likewise. A percentage is null where the mean size is within the margin. Agreement between methods doesn't show that they're right.", "quantities": [{"quantity": "the greatest kinetic energy of any of the slab's atoms, in eV", "methods_and_checks": ["Each value is from one trajectory of a neutral atom into a slab at rest, by Born–Oppenheimer dynamics in VASP in the functional that is named. It hasn't been checked against measurements."], "members": [{"member": "a rearranged form of amorphous SiO₂ with F", "note": "Its own record lists a doubt.", "r²SCAN": 14.1}, {"member": "amorphous SiO₂ with 1.4 free OH per nm²", "note": "Its own record lists a doubt.", "r²SCAN": 11.92}]}, {"quantity": "the potential energy at the step with the greatest force on the projectile, in eV", "methods_and_checks": ["Single points in VASP on structures from one r²SCAN trajectory for each member, counted from the slab at rest and the projectile far away. All the methods share those structures, and what an impact leaves is partly chance, so their agreement doesn't make a jump between members a trend. No such energy has been checked against a measurement."], "members": [{"member": "a rearranged form of amorphous SiO₂ with F", "note": "Its own record lists a doubt.", "r²SCAN": 13.89, "r²SCAN+rVV10": 13.82, "PBEsol": 13.34, "RPBE": 14.16}, {"member": "amorphous SiO₂ with 1.4 free OH per nm²", "note": "Its own record lists a doubt.", "r²SCAN": 24.21, "r²SCAN+rVV10": 24.0, "PBEsol": 23.03, "RPBE": 24.85}], "agreement": {"margin": 0.2, "all methods": {"on_each_member's_sign": {"agree": 2, "disagree": 0}, "on_each_pair's_order": {"agree": 1, "disagree": 0}}, "r²SCAN+rVV10 against r²SCAN": {"on_each_member's_sign": {"agree": 2, "disagree": 0}, "on_each_pair's_order": {"agree": 1, "disagree": 0}, "mean_difference": -0.14, "mean_absolute_difference_as_percent_of_the_mean_size": 0.7, "mean_absolute_difference_in_changes_between_members_as_percent_of_their_mean_size": 1.4}, "PBEsol against r²SCAN": {"on_each_member's_sign": {"agree": 2, "disagree": 0}, "on_each_pair's_order": {"agree": 1, "disagree": 0}, "mean_difference": -0.865, "mean_absolute_difference_as_percent_of_the_mean_size": 4.5, "mean_absolute_difference_in_changes_between_members_as_percent_of_their_mean_size": 6.1}, "RPBE against r²SCAN": {"on_each_member's_sign": {"agree": 2, "disagree": 0}, "on_each_pair's_order": {"agree": 1, "disagree": 0}, "mean_difference": 0.455, "mean_absolute_difference_as_percent_of_the_mean_size": 2.4, "mean_absolute_difference_in_changes_between_members_as_percent_of_their_mean_size": 3.6}}}]}